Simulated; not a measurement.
{"material": "amorphous Si₈₂Y₁₈ oxynitride with 9% N", "family": "silicate, aluminate and oxynitride glasses", "design": {"Al": 0, "Mg": 0, "Sr": 0, "La": 0, "Y": 18, "Sc": 0, "Ta": 0, "Ti": 0, "nitrogen": 9}, "nominal_atomic_percent": {"Si": 29.0, "Y": 6.37, "O": 58.82, "N": 5.82}, "method": "One small cell of this glass, which a learned potential quenched from the melt. r²SCAN in the DFT code relaxed the atoms without spin, in a cell whose volume the potential had set, and HSE06 was run on the result. A gap lies between a cell's highest filled and lowest empty levels at Γ, so tail and defect states count. The formation energy is from the elements' crystals and O₂ and N₂ molecules, with no correction. The quench is many orders of magnitude faster than any real melt's, and the glass has no hydrogen or pores, so a deposited film may be denser or lighter. This composition may crystallise, unmix or lose nitrogen when it is really melted.", "check_against_measurements": "None of these values has been checked against measurements.", "atoms_in_the_cell": {"N": 5, "O": 48, "Si": 24, "Y": 5}, "shows_crystalline_order": false, "formation_energy_ev_per_atom": -2.833, "r2scan_gap_ev": 3.937, "hse06_gap_ev": 4.869, "relaxation": {"converged": true, "steps": 11, "energy_change_ev": -0.116, "largest_force_left_ev_per_angstrom": 0.021}, "structure_from_the_learned_potential": {"cubic_cell_side_angstrom": 10.525, "positions_angstrom": {"N": [[1.502, 8.028, 4.914], [0.391, 7.768, 9.983], [10.314, 6.235, 7.821], [6.17, 9.455, 10.116], [0.402, 7.968, 2.453]], "O": [[7.87, 9.4, 5.284], [3.421, 4.691, 10.424], [1.666, 3.565, 1.512], [9.1, 5.619, 5.638], [9.504, 10.293, 3.622], [7.697, 1.263, 0.25], [0.544, 2.309, 3.439], [9.633, 4.176, 2.147], [6.038, 0.217, 7.724], [9.093, 6.43, 0.93], [10.117, 1.978, 0.839], [1.943, 2.75, 9.495], [9.316, 1.682, 8.743], [2.467, 6.469, 8.689], [1.216, 0.069, 2.417], [9.26, 1.058, 6.081], [7.295, 1.213, 4.28], [0.998, 1.502, 7.402], [4.707, 6.913, 10.182], [4.924, 5.689, 2.711], [3.503, 1.194, 8.031], [1.312, 5.28, 5.879], [3.042, 9.357, 6.675], [4.623, 5.112, 8.097], [9.573, 9.34, 1.024], [7.098, 4.823, 1.371], [3.194, 8.332, 2.49], [3.67, 6.908, 6.029], [5.486, 2.732, 7.415], [0.813, 5.055, 10.089], [0.315, 9.253, 6.99], [8.693, 3.836, 10.241], [7.266, 4.892, 3.882], [8.009, 8.907, 8.158], [6.647, 4.779, 6.474], [6.595, 8.394, 3.024], [3.101, 1.772, 3.576], [1.487, 0.224, 5.019], [5.337, 1.585, 9.86], [1.504, 0.155, 9.564], [2.306, 6.112, 3.706], [9.995, 3.532, 6.867], [7.113, 7.107, 5.392], [5.535, 0.297, 1.678], [5.376, 8.265, 7.659], [4.194, 4.151, 5.527], [5.443, 3.222, 2.872], [5.199, 8.998, 5.178]], "Si": [[10.159, 7.674, 0.926], [0.185, 2.978, 2.0], [2.039, 1.353, 8.671], [6.65, 8.478, 4.592], [3.873, 5.868, 9.33], [6.168, 4.685, 2.677], [9.997, 1.969, 7.22], [8.891, 2.22, 10.274], [8.51, 0.346, 4.799], [4.318, 8.376, 6.443], [6.42, 9.292, 8.475], [1.64, 1.073, 3.651], [0.87, 6.413, 9.113], [5.085, 1.435, 8.261], [10.365, 5.09, 6.625], [1.571, 9.407, 5.944], [1.918, 7.716, 3.203], [5.131, 4.214, 6.838], [10.407, 9.647, 2.445], [6.21, 0.487, 0.218], [7.48, 5.501, 5.328], [8.656, 4.866, 1.016], [2.223, 6.529, 5.351], [1.981, 4.008, 10.465]], "Y": [[10.202, 9.76, 9.252], [9.136, 7.873, 6.66], [5.312, 1.16, 3.547], [3.457, 4.12, 3.496], [5.101, 8.126, 1.382]]}}, "structure_relaxed_by_dft": {"cubic_cell_side_angstrom": 10.525, "positions_angstrom": {"N": [[1.49, 8.031, 4.941], [0.406, 7.762, 10.005], [10.331, 6.259, 7.812], [6.161, 9.461, 10.131], [0.42, 7.946, 2.465]], "O": [[7.844, 9.419, 5.3], [3.411, 4.658, 10.421], [1.664, 3.55, 1.512], [9.108, 5.63, 5.639], [9.517, 10.278, 3.652], [7.731, 1.256, 0.21], [0.526, 2.284, 3.427], [9.642, 4.163, 2.133], [5.994, 0.187, 7.707], [9.088, 6.428, 0.944], [10.129, 1.977, 0.809], [1.868, 2.762, 9.473], [9.342, 1.676, 8.73], [2.473, 6.443, 8.716], [1.221, 0.033, 2.434], [9.251, 1.072, 6.073], [7.324, 1.237, 4.238], [1.011, 1.532, 7.355], [4.718, 6.864, 10.2], [4.941, 5.73, 2.685], [3.501, 1.234, 8.043], [1.304, 5.253, 5.882], [3.02, 9.353, 6.698], [4.607, 5.075, 8.092], [9.57, 9.31, 1.055], [7.103, 4.826, 1.358], [3.21, 8.332, 2.516], [3.63, 6.896, 6.073], [5.497, 2.711, 7.341], [0.794, 5.068, 10.108], [0.294, 9.274, 7.013], [8.709, 3.848, 10.223], [7.257, 4.908, 3.88], [7.979, 8.894, 8.161], [6.661, 4.798, 6.48], [6.597, 8.396, 3.043], [3.095, 1.767, 3.578], [1.486, 0.223, 5.023], [5.38, 1.608, 9.823], [1.499, 0.163, 9.521], [2.33, 6.121, 3.735], [9.968, 3.548, 6.88], [7.144, 7.109, 5.403], [5.574, 0.365, 1.671], [5.342, 8.234, 7.697], [4.233, 4.172, 5.496], [5.437, 3.267, 2.854], [5.184, 8.939, 5.201]], "Si": [[10.167, 7.661, 0.941], [0.187, 2.959, 1.986], [2.023, 1.379, 8.648], [6.641, 8.468, 4.604], [3.883, 5.836, 9.342], [6.177, 4.716, 2.666], [9.998, 1.973, 7.207], [8.907, 2.235, 10.244], [8.49, 0.348, 4.8], [4.294, 8.361, 6.474], [6.387, 9.28, 8.483], [1.644, 1.064, 3.646], [0.877, 6.411, 9.118], [5.092, 1.44, 8.238], [10.357, 5.097, 6.633], [1.552, 9.414, 5.964], [1.939, 7.721, 3.232], [5.15, 4.216, 6.829], [10.41, 9.617, 2.474], [6.221, 0.508, 0.197], [7.49, 5.503, 5.324], [8.671, 4.861, 1.005], [2.203, 6.52, 5.375], [1.958, 4.003, 10.463]], "Y": [[10.213, 9.738, 9.276], [9.104, 7.866, 6.674], [5.333, 1.22, 3.516], [3.477, 4.157, 3.479], [5.111, 8.117, 1.363]]}}, "run_times": ["a learned potential's quench at 7 K/ps in LAMMPS, 4 melts to a run, 4 runs (399 to 401 atoms): 3,990 to 5,151 s each on 4 vCPUs (AMD EPYC).", "a learned potential's quench of 6 small cells in LAMMPS (82 atoms): 222 s on 4 vCPUs (AMD EPYC).", "r²SCAN relaxation, 6 runs (79 to 82 atoms): 44 to 104 s each on 16 vCPUs (Intel Xeon).", "r²SCAN single point, 6 runs (79 to 82 atoms): 8 to 15 s each on 16 vCPUs (Intel Xeon).", "HSE06 single point, 6 runs (79 to 82 atoms): 17 to 31 s each on 16 vCPUs (Intel Xeon)."]}